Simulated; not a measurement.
{"property": "local vibrational modes of a defect", "host": "silicon", "formula": "Si", "defect": "Sb on a site of Si paired with an interstitial O", "symbol": "Sb_Si–O_i", "charge": "+1", "space_group_of_the_host": "Fd-3m", "series": ["Local modes of an interstitial O paired with another defect, in silicon", "Local modes of Sb_Si–O_i in silicon, by charge", "Local modes of Sb_Si–O_i(+1) across hosts"], "method": "Every value is calculated by DFT, and not measured, in the plane-wave PAW program VASP 6.6.1, and is in the meta-GGA r²SCAN unless it's under another method's name. The cell has 216 sites, on the lattice of r²SCAN in our DFT code, with one mean-value k-point, a cutoff of 500 eV and the PAW files O_GW_new, Sb_GW and Si. Its charge has a uniform background, and its forces no correction for that. Each run began with a rough one in PBEsol, from neutral atoms, whose mismatch in charge can set off a BRMIX warning there. The form and spin that it starts from were the lowest at this charge in HSE06, in a search of many sites, shapes and spins in our DFT code, on an earlier build, in which this charge is stable for some Fermi levels. That leaves out states whose carrier spreads into the host's bands. Such a search misses a lower form in about 4% of cases. r²SCAN relaxed that start, and moved the light atom (O#1) by ±0.02 Å along three axes. The other force constants began as the perfect supercell's in r²SCAN, with guessed springs for new bonds. Those that a local mode needs were then calculated, by further moves along it, until at least 95% of it lay along calculated moves. That analysis is by our own code. To compare methods, r²SCAN, the screened hybrid HSE06 and the GGAs PBEsol and RPBE were each set to relax the defect in a cell of 64 sites with one k-point, and to move it there along the highest of those modes, up to three (only the highest of a degenerate set), allowing for a small change in their shape. All keep that one lattice. Each method's own would change its values. There is no dispersion term, spin–orbit coupling, temperature or zero-point expansion of the lattice.", "lab_check": "For modes of heavier atoms, r²SCAN passed a check against 45 measured lines in semiconductors, with none in an oxide. It found no mode for one. Its harmonic values of the rest were 2.0% off on average and 9% at worst, and its changes between defects in one host were 8% off, with the right sign in 269 of the 270 that were over 3%. HSE06 was about 2% off, and PBEsol and RPBE 3 to 4% too low. Over both H and heavier atoms, 45 isotope shifts were 4.6% off. Most of the measured lines were read in abstracts, reviews and tables, and no mode in a gap of the host's bands was among them.", "known_error": "In four defects in silicon, a 2×2×2 k-mesh changed the local modes in this cell by at most 1.3%. But it changed the two of H beside Pt by 6% and 25%, and H beside Ag didn't converge on it, so a defect with a deep level and a soft bond can be much further off. Harder PAW files at 950 eV changed 115 defects' modes by 0.5% on average and 7% at most. Moving every atom changed three defects' by at most 0.2%. A mode near a band's edge can count as local in one cell and not in another, and one can be missed if it's weakly localised, above all in a gap, or if it lies mostly on a displaced neighbour. Under 1,000 cm⁻¹ HSE06's values, which come from its forces, are now and then rough. ", "definitions": "A local mode here lies outside the perfect crystal's phonon bands (over 1% above their top, or in a gap and 2.5% clear of them), and has at least 30% of its kinetic energy on the light atoms and their neighbours. The defect's other atoms may have modes of their own, which are given apart, and only where they were calculated and lie over 2% above the bands. The point group is that of the atoms within about 3 Å of the defect, to 0.05 Å. Modes that it makes degenerate are given as one, at their mean, since the cell's shape and its k-points can split them, and can lower the point group too. Wavenumbers are harmonic unless they're called anharmonic, and are for each element's commonest isotope. Whether a mode shows in infrared absorption or Raman scattering isn't calculated. A light atom's force constants and own wavenumbers are with every other atom held, along its three principal axes, and aren't lines of a spectrum. Its quartiles are those of the wavenumbers among which its kinetic energy along that axis is shared once all atoms move. Inside the host's bands these are rough, since they rest mostly on the perfect crystal's force constants, and are no sharp lines. A small v is a vacancy.", "structure_in_r²SCAN": {"shape": "One O lies between the sites, with 2 Si at 1.60 to 1.62 Å. One Sb lies on a 4-fold site of Si, with 4 Si at 2.54 to 2.57 Å and 1 O at 3.27 Å. Those two atoms are 3.27 Å apart. Of the host's other atoms, these have drawn apart: Si–Si from 2.36 to 3.20 Å.", "point_group": "C1, but within 0.15 Å of Cs", "atoms_Å": {"O#1": "0.000 0.000 0.000", "Si#2": "0.909 -0.879 -0.976", "Si#3": "-1.106 0.881 0.787", "Sb#4": "-0.857 -2.178 -2.279"}, "largest_force_left_eV/Å": 0.01}, "electrons_in_r²SCAN": {"net_spin_μB": 0, "least_gap_within_one_spin_at_the_k_point_eV": 1.1, "energies_of_other_net_spins_above_it_unrelaxed_with_64_sites_and_one_k_point_eV": {"2 μB": 1.32}}, "top_of_the_host's_phonon_bands_in_r²SCAN": "519 cm⁻¹, from the force constants of a perfect cell of 216 sites.", "local_modes": [{"r²SCAN_wavenumber_cm⁻¹": 1165, "degeneracy": 1, "lies": "124% above the host's phonon bands", "motion": "O#1 moves to and fro between Si#2 and Si#3, lengthening one distance as it shortens the other: an asymmetric stretch.", "shares_of_its_kinetic_energy": {"O#1": 0.8, "Si#2": 0.11, "Si#3": 0.08}, "moves_for_a_longest_of_1": {"O#1": "-0.62 0.55 0.56", "Si#2": "0.17 -0.15 -0.17", "Si#3": "0.17 -0.13 -0.12"}, "changes_of_bonds_with_those_moves": {"O#1–Si#2": 1.28, "O#1–Si#3": -1.24}, "direction_of_O#1's_move": "3° from a ⟨111⟩ direction", "isotopes_in_r²SCAN": [{"change": "¹⁸O in place of ¹⁶O at O#1", "wavenumber_cm⁻¹": 1111, "shift_cm⁻¹": -53.3}], "by_method_with_64_sites_and_one_k_point_cm⁻¹": {"r²SCAN": 1151, "HSE06": 1165, "PBEsol": 1083, "RPBE": 1087}, "methods'_range_as_%_of_their_mean": 7.3}, {"r²SCAN_wavenumber_cm⁻¹": 626, "degeneracy": 1, "lies": "21% above the host's phonon bands", "motion": "It's mostly a motion of other atoms, with under a tenth of its kinetic energy on O#1.", "shares_of_its_kinetic_energy": {"Si#3": 0.5, "Si#2": 0.46}, "moves_for_a_longest_of_1": {"O#1": "0.16 -0.03 0.10", "Si#2": "0.60 -0.50 -0.57", "Si#3": "-0.71 0.53 0.46"}, "changes_of_bonds_with_those_moves": {"O#1–Si#2": 0.92, "O#1–Si#3": 1.08}, "by_method_with_64_sites_and_one_k_point_cm⁻¹": {"r²SCAN": 633, "HSE06": 639, "PBEsol": 609, "RPBE": 607}, "methods'_range_as_%_of_their_mean": 5.2}], "light_atoms_in_r²SCAN": [{"atom": "O#1", "neighbours_Å": {"Si#2": 1.598, "Si#3": 1.619}, "angle_between_them_°": 170, "principal_axes": [{"axis": "-0.62 0.55 0.56", "force_constant_eV/Å²": 64.7, "own_wavenumber_cm⁻¹": 1049, "quartiles_cm⁻¹": [1160, 1160, 1160]}, {"axis": "0.73 0.16 0.66", "force_constant_eV/Å²": 1.36, "own_wavenumber_cm⁻¹": 152, "quartiles_cm⁻¹": [50, 100, 180]}, {"axis": "-0.28 -0.82 0.50", "force_constant_eV/Å²": 0.88, "own_wavenumber_cm⁻¹": 122, "quartiles_cm⁻¹": [10, 10, 170]}]}], "bonds_by_method_with_64_sites_and_one_k_point_Å": {"mean from O#1 to Si#2 and Si#3": {"r²SCAN": 1.611, "HSE06": 1.607, "PBEsol": 1.63, "RPBE": 1.632}}, "host_crystal": {"primitive_cell_Å": ["0.0000 2.7221 -2.7221", "-2.7221 -2.7221 0.0000", "0.0000 2.7221 2.7221"], "supercell_matrices": {"216 sites": [[-3, -6, -3], [-3, 0, 3], [-3, 0, -3]], "64 sites": [[-2, -4, -2], [-2, 0, 2], [-2, 0, -2]]}}, "run_times": ["r²SCAN relaxation, force constants and local modes, in VASP, in the main cell (217 atoms): 2,575 s on 32 vCPUs (AMD EPYC).", "r²SCAN relaxation and displacements, in VASP, in the small cell (65 atoms): 704 s on 16 vCPUs (AMD EPYC).", "HSE06 relaxation and displacements, in VASP, in the small cell (65 atoms): 1,029 s on 16 vCPUs (AMD EPYC).", "PBEsol relaxation and displacements, in VASP, in the small cell (65 atoms): 221 s on 16 vCPUs (AMD EPYC).", "RPBE relaxation and displacements, in VASP, in the small cell (65 atoms): 259 s on 16 vCPUs (AMD EPYC).", "r²SCAN single point at another spin, in VASP, in the small cell (65 atoms): 83 s on 16 vCPUs (AMD EPYC)."]}